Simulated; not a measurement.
{"formula": "La4ScTe7", "space_group": "Cm", "property": "Bader charges", "method": {"name": "r²SCAN+rVV10, with Bader's analysis of the density", "program": "our DFT code", "known_error": "In our tests on over 100 crystals, our DFT code's and VASP's mean charges of an element differed by 0.01 e in the median, and by about 0.3 e at most, in perchlorates, where our DFT code's match a calculation with all the electrons."}, "notes": ["Sites are numbered by element in the order of the structure's list, and are given only where an element's atoms differ by 0.05 e or more.", "A Bader charge is not an oxidation state: in a salt it's usually smaller, and in an alloy it also counts how the atoms share the space.", "Our own script averages the atoms' charges, and gives any maximum of the density on a bond between two like atoms of a non-metal or metalloid to those atoms.", "Electrons between the atoms, as in an electride, count as an atom's unless the density has a maximum there.", "The values leave out spin–orbit coupling."], "values": {"mean_charges_e": {"La": 1.69, "Sc": 1.65, "Te": -1.2}, "charges_of_unlike_sites_e": {"La1": 1.67, "La2": 1.67, "La3": 1.72, "La4": 1.7, "Te1": -1.2, "Te2": -1.26, "Te3": -1.19, "Te4": -1.25, "Te5": -1.19, "Te6": -1.21, "Te7": -1.12}, "mean_basin_volumes_Å3": {"La": 23.8, "Sc": 12.5, "Te": 43.2}}, "structure": {"cell": {"a": 14.734, "b": 4.395, "c": 13.106, "beta": 104.93}, "sites": [["La", "2a", 0, 0, 0], ["La", "2a", 0.0993, 0, 0.4521], ["La", "2a", 0.3058, 0, 0.2199], ["La", "2a", 0.6996, 0, 0.8188], ["Sc", "2a", 0.8715, 0, 0.5799], ["Te", "2a", 0.0298, 0, 0.7682], ["Te", "2a", 0.2714, 0, 0.6625], ["Te", "2a", 0.3375, 0, 0.9653], ["Te", "2a", 0.4564, 0, 0.4891], ["Te", "2a", 0.6617, 0, 0.0655], ["Te", "2a", 0.728, 0, 0.3739], ["Te", "2a", 0.9646, 0, 0.2258]], "relaxed_in": "r²SCAN+rVV10", "starting_structure": "a guess, made by putting other elements into a known structure and scaling its cell"}, "ground_state": {"method": "r²SCAN+rVV10", "program": "our DFT code", "energy_above_hull_meV_per_atom": 46, "magnetic_order": "none"}, "notes_on_the_results": {"notes": ["The remaining notes are on the crystal's structure and ground state.", "The ground state's Fermi level lies about 0.8 eV above a gap of about 0.4 eV, with 1 electron between them for every 12 atoms."]}, "run_times": {"this_property": ["Our DFT code, r²SCAN+rVV10 single point with Bader charges (12 atoms, 225 k-points): 36 s on 16 vCPUs (AMD EPYC)."]}}